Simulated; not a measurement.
{"material": "P6/mmm LaCu₂(10-10) on F-43m InSb(110)", "family": "metals on semiconductors and insulators", "design": {"substrate": "InSb", "film": "LaCu2", "fit": 1}, "method": "One abrupt interface between two stoichiometric slabs in vacuum, at 0 K, with the film strained to the substrate. Indices are on the axes of each space group's standard setting. Each crystal was relaxed beforehand in r²SCAN+rVV10 in VASP. The learned potential PET-MAD ranked its faces and endings, and with D3 chose the arrangement, and but for magnetic metals and some other magnets set the film's thinning and inner displacements and each slab's far face, which DFT holds as they are. r²SCAN+rVV10 in our DFT code (PAW, 480 eV, dipole correction) relaxed up to 6 Å on each side of the interface, and the same atoms of each slab alone, for up to three pairs of endings. The values are those of the pair with the highest work of separation less the cost of its two cuts, which is the potential's less what the bare slabs gain in DFT. Band edges are those of the unstrained bulk crystals in HSE06, plus any spin–orbit shift from r²SCAN in VASP, lined up by the atoms' potentials in each slab's middle, and followed to the interface along any field there.", "check_against_measurements": {"summary": "The barriers were compared with published measurements on 249 pairs, whatever face was measured and with a pair's two barriers related by its measured gap, and were 0.45 eV off for electrons and 0.53 for holes (root mean square), with the largest misses on wide gaps. Their differences between two substrates under one metal beat predicting none, though for electrons only narrowly without the gaps of over 5 eV, but those between two metals on one substrate didn't: they were 0.44 eV off against 0.38, though 70% of those measured at 0.2 eV or more had the right sign. The works were compared with those of 62 pairs, mostly from liquid drops on ceramics or glass and then raised by 28% (the median by which the solid metals' calculated surface energies exceed their liquids' measured surface tensions), and were 0.76 J/m² too high on average, most of all on nitrides, SiC and diamond, and their differences were worse than predicting none (1.04 against 0.54 J/m²). The dipole is unchecked. Where two metals' barriers were calculated to differ by 0.65 eV or more, the measured difference was typically a third of that, so a ranking of metals is the calculation's, and may not hold in real contacts. The 25 electron barriers that were calculated at 0.6 eV or less, with 1.5 eV or more for holes, were 0.5 eV too low on average. About a fifth of the library was added after this comparison: most of its magnets, ordered alloys and semimetals, every crystal of over 24 atoms, and those with Pr, Nd or a noble gas. Eleven electron barriers with those metals, seven of them Cr's, were then 0.77 eV off, or 0.43 without Cr on BN, which was 2.2 eV too low. Three more were stopped unfinished.", "properties": {"electron barrier": {"bar": "missed, with an error in a change of substrate of 0.63 eV, against a bar of 0.40 and 1.31 for predicting no change", "least_change_taken_as_resolved": "0.65 eV"}, "hole barrier": {"bar": "missed, with an error in a change of substrate of 0.80 eV, against a bar of 0.40 and 1.71 for predicting no change", "least_change_taken_as_resolved": "0.8 eV"}}, "failed": {"a barrier's change between two metals on one substrate": "an error of 0.44 eV, against a bar of 0.40 and 0.38 for predicting no change", "work of separation": "an error in a change of 1.04 J/m², against a bar of 0.45 and 0.54 for predicting no change"}}, "known_limit": "Against measurements of liquid metals on crystals with a gap, this method's works of separation did worse than predicting no change. They are those of ideal, clean faces, and can be many times the measured ones, above all on diamond, SiC and nitrides. Our DFT code often warns that a k-mesh, which is shifted off Γ, lacks the crystal's symmetry. For 107 bulk crystals with that warning, the HSE06 gaps were within 0.1 eV of VASP's. Its effect on the slabs is untested.", "warnings": ["Nothing tests how far the two crystals would react in time, or whether this interface could be grown. Other faces, endings or oxygen contents can give very different values."], "caution": "Some of these results are doubtful; see the notes after them.", "substrate": {"formula": "InSb", "space_group": "F-43m", "lattice_lengths_A": [6.528, 6.528, 6.528], "face": "(110)", "cells_in_the_ending": 1, "outer_planes_before_relaxing": "InSb, InSb at 2.3 Å", "on_the_relaxed_bare_face": "each element's outermost atom lies at a depth of 0.0 Å for Sb and 0.8 Å for In", "hse06_gap_eV": 0.09, "r2scan_rvv10_gap_without_spin_orbit_coupling_eV": 0.09, "spin_orbit_coupling_included": true, "bare_ionisation_energy_eV": 4.59, "bare_electron_affinity_eV": 4.5}, "film": {"formula": "LaCu2", "space_group": "P6/mmm", "lattice_lengths_A": [4.283, 4.283, 3.848], "face": "(10-10)", "cells_in_the_ending": 1, "outer_planes_before_relaxing": "Cu, Cu at 1.2 Å, La at 2.5 Å", "on_the_relaxed_bare_face": "each element's outermost atom lies at a depth of 0.0 Å for Cu and 1.9 Å for La", "note": "The lattice lengths are the unstrained crystal's, and the bare levels the strained film's.", "bare_work_function_eV": 4.19}, "fit": "9 cells of LaCu₂(10-10) on 5 of InSb(110), with [0001] along [1-11], in 150.6 Å² and 208 atoms; the film is strained by +3.7% and −2.1% in the plane and −1.2% along its normal", "values": {"electron_barrier_eV": -0.24, "hole_barrier_eV": 0.33, "work_of_separation_J_per_m2": 1.86, "shortest_distance_across_A": 2.5, "interface_dipole_eV": -0.08}, "standard_errors": {"electron_barrier_eV": 0.24, "hole_barrier_eV": 0.24, "interface_dipole_eV": 0.24}, "definitions": {"electron_barrier_eV": "The substrate's conduction edge less the Fermi level.", "hole_barrier_eV": "The Fermi level less the substrate's valence edge.", "work_of_separation_J_per_m2": "The energy to part the interface into two relaxed slabs, with the film still strained.", "shortest_distance_across_A": "The shortest distance between an atom of the substrate and one of the film.", "interface_dipole_eV": "How far joining raises the film's levels against the substrate's, from where a common vacuum level puts them.", "standard_errors": "Rough allowances for tied endings, a field in a slab, charge in r²SCAN's bands or a semimetal's gap on the k-mesh. They aren't statistical, and leave out the method's own error."}, "search": ["the learned potential PET-MAD, with D3's dispersion, relaxed 30 placings of 3 pairs of endings, and has a work of separation of 1.98 J/m² for this one", "InSb ends, before relaxing and in one cell of its face, in InSb, InSb at 2.3 Å", "LaCu₂ ends, before relaxing and in one cell of its face, in Cu, Cu at 1.2 Å, La at 2.5 Å"], "other_endings": ["in the same DFT with LaCu₂ ending in Cu, La at 1.2 Å, Cu at 2.5 Å, which ranks 0.15 J/m² behind: electron barrier −0.14 eV, hole barrier 0.22 eV, dipole −0.41 eV and work of separation 1.66 J/m², with a bare work function of 3.95 eV for LaCu₂ and Cu–Sb nearest across (its joined cell's furthest atom, of In, moved 1.24 Å; less sure, for charge in r²SCAN's own bands, a negative barrier, a rearranged joined cell and the start of a reaction or of mixing)", "in the same DFT with LaCu₂ ending in La, Cu at 1.2 Å, Cu at 2.5 Å, which ranks 0.27 J/m² behind: electron barrier −0.27 eV, hole barrier 0.36 eV, dipole −1.41 eV and work of separation 1.62 J/m², with a bare work function of 2.82 eV for LaCu₂ and Cu–In nearest across (its joined cell's furthest atom, of In, moved 1.88 Å; less sure, for charge in r²SCAN's own bands, a negative barrier and a rearranged joined cell)"], "bonding": "shortest distance across 2.50 Å (Cu–Sb, the film's atom first); contacts within 1.17 times their covalent radii and 0.7 Å of both atoms' shortest: Cu–Sb 18.6 per nm² at 2.50–2.96 Å, Cu–In 18.6 per nm² at 2.54–3.14 Å, La–In 0.7 per nm² at 3.20 Å, La–Sb 0.7 per nm² at 3.25 Å", "structure": {"cell_A": [[-9.231, 6.528, 0.0], [-4.616, -13.055, 0.0], [0.0, 0.0, 48.0]], "symbols": "In Sb In Sb In Sb In Sb In Sb In Sb In Sb In Sb In Sb In Sb In Sb In Sb In Sb In Sb In Sb In Sb In Sb In Sb In Sb In Sb In Sb In Sb In Sb In Sb In Sb In Sb In Sb In Sb In Sb In Sb In Sb In Sb In Sb In Sb In Sb In Sb In Sb In Sb In Sb In Sb In Sb In Sb In Sb In Sb In Sb In Sb In Sb In Sb In Sb In Sb La Cu Cu La Cu Cu La Cu Cu La Cu Cu La Cu Cu La Cu Cu La Cu Cu La Cu Cu La Cu Cu La Cu Cu La Cu Cu La Cu Cu La Cu Cu La Cu Cu La Cu Cu La Cu Cu La Cu Cu La Cu Cu La Cu Cu La Cu Cu La Cu Cu La Cu Cu La Cu Cu La Cu Cu La Cu Cu La Cu Cu La Cu Cu La Cu Cu La Cu Cu La Cu Cu La Cu Cu La Cu Cu La Cu Cu La Cu Cu La Cu Cu La Cu Cu", "substrate_atoms": 100, "positions_from_the_learned_potential_A": [[-6.93, -2.79, 7.41], [-9.23, -1.43, 6.59], [-9.22, -6.58, 9.09], [-6.92, -4.94, 9.19], [-6.92, -3.26, 11.46], [-9.23, -1.63, 11.46], [-9.23, -6.53, 13.77], [-6.92, -4.9, 13.77], [-6.92, -3.26, 16.08], [-9.23, -1.63, 16.08], [-9.23, -6.53, 18.38], [-6.92, -4.9, 18.38], [-6.92, -3.26, 20.69], [-9.23, -1.63, 20.69], [-9.23, -6.53, 23.0], [-6.92, -4.9, 23.0], [-6.97, -3.17, 25.16], [-9.19, -1.43, 25.4], [-7.87, -8.07, 28.11], [-6.7, -4.94, 27.44], [-6.93, 3.73, 7.41], [-9.23, 5.1, 6.59], [-9.22, -0.06, 9.09], [-6.92, 1.58, 9.19], [-6.92, 3.26, 11.46], [-9.23, 4.9, 11.46], [-9.23, 0.0, 13.77], [-6.92, 1.63, 13.77], [-6.92, 3.26, 16.08], [-9.23, 4.9, 16.08], [-9.23, 0.0, 18.38], [-6.92, 1.63, 18.38], [-6.92, 3.26, 20.69], [-9.23, 4.9, 20.69], [-9.23, 0.0, 23.0], [-6.92, 1.63, 23.0], [-6.98, 3.43, 25.16], [-9.3, 5.05, 25.42], [-7.88, -0.19, 27.86], [-7.25, 2.68, 27.93], [-2.31, -2.79, 7.41], [-4.62, -1.43, 6.59], [-4.61, -6.58, 9.09], [-2.3, -4.94, 9.19], [-2.31, -3.26, 11.46], [-4.62, -1.63, 11.46], [-4.62, -6.53, 13.77], [-2.31, -4.9, 13.77], [-2.31, -3.26, 16.08], [-4.62, -1.63, 16.08], [-4.62, -6.53, 18.38], [-2.31, -4.9, 18.38], [-2.31, -3.26, 20.69], [-4.62, -1.63, 20.69], [-4.62, -6.53, 23.0], [-2.31, -4.9, 23.0], [-2.34, -3.29, 25.29], [-4.63, -1.64, 25.29], [-4.25, -7.66, 27.95], [-2.09, -5.37, 27.38], [-6.93, -9.32, 7.41], [-9.23, -7.96, 6.59], [-4.61, -0.06, 9.09], [-2.3, 1.58, 9.19], [-6.92, -9.79, 11.46], [-9.23, -8.16, 11.46], [-4.62, 0.0, 13.77], [-6.92, -11.42, 13.77], [-6.92, -9.79, 16.08], [-9.23, -8.16, 16.08], [-4.62, 0.0, 18.38], [-2.31, 1.63, 18.38], [-6.92, -9.79, 20.69], [-9.23, -8.16, 20.69], [-4.62, 0.0, 23.0], [-6.92, -11.42, 23.0], [-7.26, -9.81, 25.26], [-9.4, -7.85, 25.51], [-4.46, -2.11, 28.06], [-2.8, 1.19, 27.64], [-11.54, -2.79, 7.41], [-4.62, -7.96, 6.59], [-9.22, 6.47, 9.09], [-11.53, -4.94, 9.19], [-11.54, -3.26, 11.46], [-4.62, -8.16, 11.46], [0.0, 0.0, 13.77], [-11.54, -4.9, 13.77], [-11.54, -3.26, 16.08], [-4.62, -8.16, 16.08], [0.0, 0.0, 18.38], [-11.54, -4.9, 18.38], [-11.54, -3.26, 20.69], [-4.62, -8.16, 20.69], [0.0, 0.0, 23.0], [-11.54, -4.9, 23.0], [-11.45, -3.27, 25.31], [-4.69, -8.39, 25.26], [-12.7, -6.97, 27.85], [-10.35, -3.97, 27.94], [-7.23, -5.74, 41.41], [-6.97, -8.63, 40.47], [-8.25, -10.44, 39.24], [-8.52, -7.54, 37.97], [-5.69, -6.82, 36.77], [-6.97, -8.63, 35.58], [-7.23, -5.73, 34.34], [-6.85, -8.71, 33.15], [-8.23, -10.5, 31.9], [-8.6, -7.57, 31.17], [-6.12, -6.53, 29.47], [-5.88, -9.8, 27.55], [-9.79, -9.36, 41.41], [-4.92, 0.79, 40.47], [-6.2, -1.02, 39.24], [-6.46, 1.88, 37.97], [-8.26, -10.44, 36.77], [-4.92, 0.8, 35.58], [-9.79, -9.35, 34.34], [-4.84, 0.74, 33.14], [-6.18, -1.06, 32.0], [-6.52, 1.75, 30.92], [-4.03, 2.74, 29.44], [-5.31, 0.76, 28.29], [-7.74, 0.07, 41.41], [-7.48, -2.83, 40.47], [-8.77, -4.64, 39.24], [-9.03, -1.74, 37.97], [-6.2, -1.01, 36.77], [-7.49, -2.83, 35.58], [-7.74, 0.08, 34.34], [-7.5, -2.87, 33.13], [-8.77, -4.64, 31.85], [-9.12, -1.76, 30.81], [-6.29, -1.15, 29.6], [-7.91, -2.81, 28.33], [-4.15, -7.91, 41.41], [-3.89, -10.81, 40.47], [-5.18, -12.62, 39.24], [-5.44, -9.72, 37.97], [-11.85, -2.46, 36.77], [-3.9, -10.81, 35.58], [-4.15, -7.9, 34.34], [-3.96, -10.78, 33.09], [-5.25, -12.5, 31.77], [-5.54, -9.58, 30.58], [-11.82, -2.44, 29.5], [-12.97, -4.17, 28.19], [-6.72, -11.54, 41.41], [-1.84, -1.38, 40.47], [-3.12, -3.19, 39.24], [-3.39, -0.29, 37.97], [-5.18, -12.62, 36.77], [-1.85, -1.38, 35.58], [-6.72, -11.53, 34.34], [-1.78, -1.36, 33.07], [-2.93, -3.24, 31.77], [-3.34, -0.31, 30.62], [-5.32, -12.24, 29.25], [-1.7, -1.17, 28.03], [-4.67, -2.11, 41.41], [-4.41, -5.01, 40.47], [-5.69, -6.82, 39.24], [-5.95, -3.92, 37.97], [-3.13, -3.19, 36.77], [-4.41, -5.0, 35.58], [-4.67, -2.1, 34.34], [-4.34, -4.98, 33.09], [-5.69, -6.77, 31.9], [-5.89, -3.84, 30.73], [-2.48, -3.38, 29.24], [-4.37, -4.87, 28.34], [-10.31, -3.56, 41.41], [-10.05, -6.46, 40.47], [-11.33, -8.27, 39.24], [-11.59, -5.37, 37.97], [-8.77, -4.64, 36.77], [-10.05, -6.45, 35.58], [-10.31, -3.55, 34.34], [-10.19, -6.35, 33.17], [-11.35, -8.29, 31.89], [-11.59, -5.42, 30.63], [-8.45, -5.12, 29.39], [-10.01, -6.61, 27.95], [-12.87, -7.19, 41.41], [-8.0, 2.97, 40.47], [-9.28, 1.16, 39.24], [-9.54, 4.06, 37.97], [-11.33, -8.27, 36.77], [-8.0, 2.97, 35.58], [-12.87, -7.18, 34.34], [-8.08, 3.02, 33.12], [-9.4, 1.27, 31.79], [-9.32, 4.27, 30.58], [-10.85, -8.43, 29.39], [-9.79, 3.32, 27.57], [-1.59, -4.28, 41.41], [-10.56, -0.66, 40.47], [-11.84, -2.47, 39.24], [-2.87, -6.09, 37.97], [-9.28, 1.16, 36.77], [-10.56, -0.65, 35.58], [-1.59, -4.28, 34.34], [-10.6, -0.59, 33.11], [-11.91, -2.47, 31.93], [-2.86, -6.14, 30.65], [-9.5, 1.45, 29.3], [-10.31, -1.19, 27.92]], "relaxed_positions_A": [[-6.93, -2.79, 7.41], [-9.23, -1.43, 6.59], [-9.22, -6.58, 9.09], [-6.92, -4.94, 9.19], [-6.92, -3.26, 11.46], [-9.23, -1.63, 11.46], [-9.23, -6.53, 13.77], [-6.92, -4.9, 13.77], [-6.92, -3.26, 16.08], [-9.23, -1.63, 16.08], [-9.23, -6.53, 18.38], [-6.92, -4.9, 18.38], [-6.92, -3.26, 20.69], [-9.23, -1.63, 20.69], [-9.23, -6.53, 23.0], [-6.92, -4.9, 23.0], [-6.99, -3.18, 25.19], [-9.19, -1.42, 25.41], [-7.85, -8.03, 28.14], [-6.75, -4.94, 27.49], [-6.93, 3.73, 7.41], [-9.23, 5.1, 6.59], [-9.22, -0.06, 9.09], [-6.92, 1.58, 9.19], [-6.92, 3.26, 11.46], [-9.23, 4.9, 11.46], [-9.23, 0.0, 13.77], [-6.92, 1.63, 13.77], [-6.92, 3.26, 16.08], [-9.23, 4.9, 16.08], [-9.23, 0.0, 18.38], [-6.92, 1.63, 18.38], [-6.92, 3.26, 20.69], [-9.23, 4.9, 20.69], [-9.23, 0.0, 23.0], [-6.92, 1.63, 23.0], [-6.98, 3.42, 25.18], [-9.28, 5.06, 25.4], [-7.87, -0.18, 27.89], [-7.28, 2.7, 27.95], [-2.31, -2.79, 7.41], [-4.62, -1.43, 6.59], [-4.61, -6.58, 9.09], [-2.3, -4.94, 9.19], [-2.31, -3.26, 11.46], [-4.62, -1.63, 11.46], [-4.62, -6.53, 13.77], [-2.31, -4.9, 13.77], [-2.31, -3.26, 16.08], [-4.62, -1.63, 16.08], [-4.62, -6.53, 18.38], [-2.31, -4.9, 18.38], [-2.31, -3.26, 20.69], [-4.62, -1.63, 20.69], [-4.62, -6.53, 23.0], [-2.31, -4.9, 23.0], [-2.3, -3.28, 25.29], [-4.62, -1.68, 25.26], [-4.18, -7.64, 27.94], [-2.05, -5.29, 27.42], [-6.93, -9.32, 7.41], [-9.23, -7.96, 6.59], [-4.61, -0.06, 9.09], [-2.3, 1.58, 9.19], [-6.92, -9.79, 11.46], [-9.23, -8.16, 11.46], [-4.62, 0.0, 13.77], [-6.92, -11.42, 13.77], [-6.92, -9.79, 16.08], [-9.23, -8.16, 16.08], [-4.62, 0.0, 18.38], [-2.31, 1.63, 18.38], [-6.92, -9.79, 20.69], [-9.23, -8.16, 20.69], [-4.62, 0.0, 23.0], [-6.92, -11.42, 23.0], [-7.24, -9.81, 25.28], [-9.38, -7.88, 25.52], [-4.47, -2.06, 28.06], [-2.8, 1.27, 27.66], [-11.54, -2.79, 7.41], [-4.62, -7.96, 6.59], [-9.22, 6.47, 9.09], [-11.53, -4.94, 9.19], [-11.54, -3.26, 11.46], [-4.62, -8.16, 11.46], [0.0, 0.0, 13.77], [-11.54, -4.9, 13.77], [-11.54, -3.26, 16.08], [-4.62, -8.16, 16.08], [0.0, 0.0, 18.38], [-11.54, -4.9, 18.38], [-11.54, -3.26, 20.69], [-4.62, -8.16, 20.69], [0.0, 0.0, 23.0], [-11.54, -4.9, 23.0], [-11.42, -3.25, 25.28], [-4.66, -8.37, 25.24], [-12.75, -7.0, 27.87], [-10.4, -4.04, 27.88], [-7.24, -5.73, 41.48], [-6.99, -8.63, 40.54], [-8.27, -10.44, 39.31], [-8.53, -7.54, 38.04], [-5.71, -6.81, 36.84], [-6.99, -8.62, 35.65], [-7.24, -5.72, 34.41], [-6.85, -8.71, 33.22], [-8.25, -10.49, 31.96], [-8.57, -7.56, 31.22], [-6.06, -6.54, 29.5], [-5.87, -9.73, 27.57], [-9.81, -9.36, 41.48], [-4.93, 0.8, 40.54], [-6.22, -1.01, 39.31], [-6.48, 1.89, 38.04], [-8.27, -10.44, 36.84], [-4.94, 0.81, 35.65], [-9.81, -9.35, 34.41], [-4.86, 0.73, 33.2], [-6.21, -1.06, 32.06], [-6.56, 1.72, 30.96], [-4.04, 2.77, 29.51], [-5.29, 0.8, 28.34], [-7.76, 0.07, 41.48], [-7.5, -2.83, 40.54], [-8.78, -4.64, 39.31], [-9.04, -1.74, 38.04], [-6.22, -1.01, 36.84], [-7.5, -2.82, 35.65], [-7.76, 0.08, 34.41], [-7.51, -2.88, 33.19], [-8.79, -4.64, 31.91], [-9.12, -1.79, 30.86], [-6.29, -1.14, 29.64], [-7.97, -2.79, 28.33], [-4.17, -7.91, 41.48], [-3.91, -10.8, 40.54], [-5.19, -12.61, 39.31], [-5.45, -9.71, 38.04], [-11.86, -2.46, 36.84], [-3.91, -10.8, 35.65], [-4.17, -7.9, 34.41], [-3.94, -10.78, 33.14], [-5.25, -12.49, 31.85], [-5.52, -9.54, 30.59], [-11.79, -2.49, 29.51], [-13.0, -4.19, 28.2], [-6.73, -11.53, 41.48], [-1.86, -1.38, 40.54], [-3.14, -3.19, 39.31], [-3.4, -0.29, 38.04], [-5.19, -12.61, 36.84], [-1.86, -1.37, 35.65], [-6.73, -11.52, 34.41], [-1.79, -1.35, 33.13], [-2.93, -3.24, 31.84], [-3.36, -0.3, 30.68], [-5.33, -12.25, 29.33], [-1.78, -1.12, 28.14], [-4.68, -2.1, 41.48], [-4.42, -5.0, 40.54], [-5.7, -6.81, 39.31], [-5.97, -3.91, 38.04], [-3.14, -3.18, 36.84], [-4.42, -5.0, 35.65], [-4.68, -2.09, 34.41], [-4.34, -4.98, 33.15], [-5.68, -6.77, 31.97], [-5.88, -3.84, 30.76], [-2.54, -3.34, 29.31], [-4.38, -4.87, 28.3], [-10.32, -3.55, 41.48], [-10.06, -6.45, 40.54], [-11.34, -8.26, 39.31], [-11.61, -5.36, 38.04], [-8.78, -4.63, 36.84], [-10.07, -6.45, 35.65], [-10.32, -3.54, 34.41], [-10.2, -6.36, 33.23], [-11.33, -8.32, 31.97], [-11.59, -5.46, 30.64], [-8.51, -5.09, 29.43], [-10.08, -6.68, 27.98], [-12.89, -7.18, 41.48], [-8.01, 2.98, 40.54], [-9.29, 1.17, 39.31], [-9.56, 4.07, 38.04], [-11.35, -8.26, 36.84], [-8.01, 2.98, 35.65], [-12.89, -7.17, 34.41], [-8.08, 3.0, 33.19], [-9.4, 1.26, 31.85], [-9.33, 4.28, 30.66], [-10.82, -8.5, 29.48], [-9.81, 3.41, 27.68], [-1.6, -4.28, 41.48], [-10.58, -0.65, 40.54], [-11.86, -2.46, 39.31], [-2.89, -6.09, 38.04], [-9.3, 1.17, 36.84], [-10.58, -0.65, 35.65], [-1.6, -4.27, 34.41], [-10.61, -0.61, 33.17], [-11.9, -2.48, 31.95], [-2.85, -6.15, 30.68], [-9.49, 1.46, 29.36], [-10.31, -1.18, 27.96]], "largest_force_eV_per_A": 0.025}, "notes_on_the_results": {"warnings": ["r²SCAN inverts InSb's bands, at least with spin–orbit coupling, so its shifts are those of its p and s levels at Γ, which were told apart once beforehand. Its edges are less sure for that.", "The Fermi level has reached r²SCAN's own conduction band, whose carriers hold it back, so the barriers are less sure. The edges are read just behind the relaxed atoms.", "A negative barrier's size isn't reliable, since the edges were corrected after the charge had settled, and the k-mesh misses the band's extremum. It means that there is little or no barrier, and that the other is about the gap.", "The joined cell has rearranged, moving an atom of In in InSb by 2.1 Å and an atom of Cu in LaCu₂ by 2.0 Å, and another search could end elsewhere.", "The crystals have begun to react or mix, and the values include that. These atoms have lost at least half of their shortest bonds to their own crystal, and are bonded to the other: 1 In of InSb (from Sb to Cu) and 2 Sb of InSb (from In to Cu).", "Alone, the slab of LaCu₂ has rearranged, moving an atom of Cu by 2.7 Å, much as in the joined cell. Its bare levels are that slab's, and the work is measured against it."]}, "run_times": ["structure search with the learned potential PET-MAD and D3 (208 atoms): 732 s on 16 vCPUs (AMD EPYC).", "r²SCAN+rVV10 potentials and edges of a bulk crystal in our DFT code (2 atoms): 5 s on 16 vCPUs (AMD EPYC).", "HSE06 band edges of a bulk crystal in our DFT code (2 atoms): 6 s on 16 vCPUs (AMD EPYC).", "r²SCAN+rVV10 relaxation of a slab in our DFT code (208 atoms): 5,323 s on 60 vCPUs (Intel Xeon).", "r²SCAN+rVV10 single point of a slab in our DFT code (208 atoms): 7,047 s on 60 vCPUs (Intel Xeon).", "r²SCAN+rVV10 relaxation of a slab in our DFT code, 6 runs (100 to 208 atoms): 113 to 1,452 s each on 16 vCPUs (AMD EPYC, Intel Xeon).", "r²SCAN+rVV10 single point of a slab in our DFT code, 4 runs (100 to 108 atoms): 55 to 235 s each on 16 vCPUs (AMD EPYC).", "r²SCAN+rVV10 single point of a slab in our DFT code, 2 runs (208 atoms): 333 to 361 s each on 60 vCPUs (AMD EPYC, Intel Xeon).", "r²SCAN+rVV10 relaxation of a slab in our DFT code, with no result as it stopped with an error, 2 runs: 431 to 512 s each on 16 vCPUs (AMD EPYC)."]}